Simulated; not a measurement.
{"material": "P2₁/m TiS₃(001) on I4/mmm CaO₂(001)", "family": "junctions of semiconductors and insulators", "design": {"substrate": "CaO2", "film": "TiS3", "fit": 1}, "method": "One abrupt interface between two stoichiometric slabs in vacuum, at 0 K, with the film strained to the substrate. Indices are on the axes of each space group's standard setting. Each crystal was relaxed beforehand in r²SCAN+rVV10 in VASP. The learned potential PET-MAD ranked its faces and endings, and with D3 chose the arrangement, and but for magnetic metals and some other magnets set the film's thinning and inner displacements and each slab's far face, which DFT holds as they are. r²SCAN+rVV10 in our DFT code (PAW, 480 eV, dipole correction) relaxed up to 6 Å on each side of the interface, and the same atoms of each slab alone, for up to three pairs of endings. The values are those of the pair with the highest work of separation less the cost of its two cuts, which is the potential's less what the bare slabs gain in DFT. Band edges are those of the unstrained bulk crystals in HSE06, plus any spin–orbit shift from r²SCAN in VASP, lined up by the atoms' potentials in each slab's middle, and followed to the interface along any field there.", "check_against_measurements": {"summary": "The valence offsets were compared with published measurements on 103 pairs, whatever face was measured, and the conduction offsets on 40, many of them derived from measured gaps. They were 0.91 and 0.93 eV off (root mean square). Half of the valence offsets were within 0.38 eV, but 19 missed by over 1 eV, and the worst by 3.9 eV. Sorted afterwards, those with a face that is said to be made neutral by a partly filled plane, or with a warning of a field, did no better than predicting no change, and those with a gap of over 6 eV were about 1.2 eV off. The work and the dipole are unchecked. About a fifth of the library was added after this comparison: most of its magnets, ordered alloys and semimetals, every crystal of over 24 atoms, and those with Pr, Nd or a noble gas.", "properties": {"valence offset": {"bar": "missed, with a mean error in a change of 0.92 eV, against a bar of 0.35 and 1.76 for predicting no change", "least_change_taken_as_resolved": "0.95 eV"}, "conduction offset": {"bar": "missed, with a mean error in a change of 0.70 eV, against a bar of 0.35 and 1.42 for predicting no change", "least_change_taken_as_resolved": "0.95 eV"}}}, "known_limit": "Our DFT code often warns that a k-mesh, which is shifted off Γ, lacks the crystal's symmetry. For 107 bulk crystals with that warning, the HSE06 gaps were within 0.1 eV of VASP's. Its effect on the slabs is untested.", "warnings": ["Nothing tests how far the two crystals would react in time, or whether this interface could be grown. Other faces, endings or oxygen contents can give very different values."], "substrate": {"formula": "CaO2", "space_group": "I4/mmm", "lattice_lengths_A": [3.273, 3.273, 6.634], "face": "(001)", "cells_in_the_ending": 1, "outer_planes_before_relaxing": "O, Ca at 0.8 Å, O at 1.5 Å", "on_the_relaxed_bare_face": "each element's outermost atom lies at a depth of 0.0 Å for O and 0.8 Å for Ca", "hse06_gap_eV": 5.11, "r2scan_rvv10_gap_without_spin_orbit_coupling_eV": 3.51, "spin_orbit_coupling_included": false, "bare_ionisation_energy_eV": 6.45, "bare_electron_affinity_eV": 1.34}, "film": {"formula": "TiS3", "space_group": "P2_1/m", "lattice_lengths_A": [4.988, 3.403, 8.81], "face": "(001)", "cells_in_the_ending": 1, "outer_planes_before_relaxing": "S₂, Ti at 1.5 Å, S at 2.4 Å", "on_the_relaxed_bare_face": "each element's outermost atom lies at a depth of 0.0 Å for S and 1.5 Å for Ti", "note": "The lattice lengths are the unstrained crystal's, and the bare levels the strained film's.", "hse06_gap_eV": 1.09, "r2scan_rvv10_gap_without_spin_orbit_coupling_eV": 0.49, "spin_orbit_coupling_included": false, "bare_ionisation_energy_eV": 5.72, "bare_electron_affinity_eV": 4.63}, "fit": "2 cells of TiS₃(001) on 3 of CaO₂(001), with [010] along [100], in 32.1 Å² and 102 atoms; the film is strained by −1.6% and −3.8% in the plane and +2.0% along its normal", "values": {"valence_offset_eV": 0.85, "conduction_offset_eV": -3.18, "work_of_separation_J_per_m2": 0.39, "shortest_distance_across_A": 3.19, "interface_dipole_eV": 0.11, "alignment": "straddling (type I), with the lower conduction edge in TiS₃ and the higher valence edge in TiS₃"}, "standard_errors": {}, "definitions": {"valence_offset_eV": "The film's valence edge less the substrate's.", "conduction_offset_eV": "The film's conduction edge less the substrate's.", "work_of_separation_J_per_m2": "The energy to part the interface into two relaxed slabs, with the film still strained.", "shortest_distance_across_A": "The shortest distance between an atom of the substrate and one of the film.", "interface_dipole_eV": "How far joining raises the film's levels against the substrate's, from where a common vacuum level puts them."}, "search": ["the learned potential PET-MAD, with D3's dispersion, relaxed 32 placings, and has a work of separation of 0.45 J/m² for this one", "CaO₂ ends, before relaxing and in one cell of its face, in O, Ca at 0.8 Å, O at 1.5 Å", "TiS₃ ends, before relaxing and in one cell of its face, in S₂, Ti at 1.5 Å, S at 2.4 Å"], "other_endings": [], "bonding": "shortest distance across 3.19 Å (S–O, the film's atom first); contacts within 1.17 times their covalent radii and 0.7 Å of both atoms' shortest: none", "structure": {"cell_A": [[3.273, 0.0, 0.0], [0.0, 9.819, 0.0], [0.0, 0.0, 57.6]], "symbols": "O Ca O O Ca O O Ca O O Ca O O Ca O O Ca O O Ca O O Ca O O Ca O O Ca O O Ca O O Ca O O Ca O O Ca O O Ca O O Ca O O Ca O O Ca O S S Ti S S Ti S S S S Ti S S Ti S S S S Ti S S Ti S S S S Ti S S Ti S S S S Ti S S Ti S S S S Ti S S Ti S S", "substrate_atoms": 54, "positions_from_the_learned_potential_A": [[3.27, 9.81, 6.61], [1.63, 1.63, 7.43], [3.27, 9.81, 8.12], [1.62, 1.64, 9.97], [3.26, 0.0, 10.73], [1.64, 1.64, 11.47], [0.0, 0.0, 13.28], [1.64, 1.64, 14.03], [0.0, 0.0, 14.78], [1.64, 1.64, 16.6], [0.0, 0.0, 17.35], [1.64, 1.64, 18.1], [0.0, 0.0, 19.91], [1.62, 1.61, 20.67], [3.24, 9.75, 21.41], [1.66, 1.63, 23.25], [3.27, 9.81, 23.98], [1.61, 1.62, 24.75], [3.27, 3.26, 6.61], [1.63, 4.9, 7.43], [3.27, 3.27, 8.12], [1.62, 4.91, 9.97], [3.26, 3.27, 10.73], [1.64, 4.91, 11.47], [0.0, 3.27, 13.28], [1.64, 4.91, 14.03], [0.0, 3.27, 14.78], [1.64, 4.91, 16.6], [0.0, 3.27, 17.35], [1.64, 4.91, 18.1], [0.0, 3.27, 19.91], [1.64, 4.88, 20.66], [3.27, 3.21, 21.41], [1.61, 4.9, 23.27], [3.27, 3.26, 23.98], [1.66, 4.9, 24.77], [3.27, 6.54, 6.61], [1.63, 8.18, 7.43], [3.27, 6.54, 8.12], [1.62, 8.19, 9.97], [3.26, 6.55, 10.73], [1.64, 8.18, 11.47], [0.0, 6.55, 13.28], [1.64, 8.18, 14.03], [0.0, 6.55, 14.78], [1.64, 8.18, 16.6], [0.0, 6.55, 17.35], [1.64, 8.18, 18.1], [0.0, 6.55, 19.91], [1.63, 8.15, 20.66], [0.01, 6.48, 21.41], [1.64, 8.19, 23.26], [3.26, 6.54, 23.97], [1.62, 8.16, 24.77], [1.61, 7.27, 50.99], [1.63, 0.32, 50.99], [3.26, 1.35, 49.46], [3.26, 8.71, 48.56], [1.62, 1.34, 47.66], [1.62, 8.71, 46.76], [3.26, 9.73, 45.23], [3.26, 7.7, 45.21], [1.61, 1.24, 42.11], [1.63, 9.03, 42.1], [3.26, 0.23, 40.57], [3.26, 7.59, 39.66], [1.62, 0.22, 38.76], [1.62, 7.59, 37.85], [3.26, 8.61, 36.32], [3.26, 1.67, 36.3], [1.61, 0.12, 33.2], [1.63, 7.91, 33.19], [3.26, 8.93, 31.66], [3.26, 1.56, 30.75], [1.62, 8.93, 29.86], [1.62, 1.57, 28.94], [3.25, 7.49, 27.46], [3.26, 0.55, 27.41], [1.61, 2.36, 50.99], [1.63, 5.23, 50.99], [3.26, 6.25, 49.46], [3.26, 3.8, 48.56], [1.62, 6.25, 47.66], [1.62, 3.8, 46.76], [3.26, 4.82, 45.23], [3.26, 2.79, 45.21], [1.61, 6.15, 42.11], [1.63, 4.12, 42.1], [3.26, 5.14, 40.57], [3.26, 2.68, 39.66], [1.62, 5.13, 38.76], [1.62, 2.68, 37.85], [3.26, 3.7, 36.32], [3.26, 6.58, 36.3], [1.61, 5.03, 33.2], [1.63, 3.0, 33.19], [3.26, 4.02, 31.66], [3.26, 6.47, 30.78], [1.62, 4.02, 29.86], [1.62, 6.48, 28.98], [3.26, 2.58, 27.41], [3.26, 5.46, 27.48]], "relaxed_positions_A": [[3.27, 9.81, 6.61], [1.63, 1.63, 7.43], [3.27, 9.81, 8.12], [1.62, 1.64, 9.97], [3.26, 0.0, 10.73], [1.64, 1.64, 11.47], [0.0, 0.0, 13.28], [1.64, 1.64, 14.03], [0.0, 0.0, 14.78], [1.64, 1.64, 16.6], [0.0, 0.0, 17.35], [1.64, 1.64, 18.1], [0.0, 0.0, 19.91], [1.63, 1.61, 20.67], [3.25, 9.76, 21.4], [1.65, 1.63, 23.24], [3.27, 9.81, 23.95], [1.61, 1.62, 24.74], [3.27, 3.26, 6.61], [1.63, 4.9, 7.43], [3.27, 3.27, 8.12], [1.62, 4.91, 9.97], [3.26, 3.27, 10.73], [1.64, 4.91, 11.47], [0.0, 3.27, 13.28], [1.64, 4.91, 14.03], [0.0, 3.27, 14.78], [1.64, 4.91, 16.6], [0.0, 3.27, 17.35], [1.64, 4.91, 18.1], [0.0, 3.27, 19.91], [1.64, 4.88, 20.66], [3.27, 3.22, 21.4], [1.61, 4.9, 23.24], [3.27, 3.26, 23.95], [1.66, 4.89, 24.75], [3.27, 6.54, 6.61], [1.63, 8.18, 7.43], [3.27, 6.54, 8.12], [1.62, 8.19, 9.97], [3.26, 6.55, 10.73], [1.64, 8.18, 11.47], [0.0, 6.55, 13.28], [1.64, 8.18, 14.03], [0.0, 6.55, 14.78], [1.64, 8.18, 16.6], [0.0, 6.55, 17.35], [1.64, 8.18, 18.1], [0.0, 6.55, 19.91], [1.63, 8.16, 20.66], [0.0, 6.49, 21.4], [1.64, 8.18, 23.24], [3.27, 6.54, 23.92], [1.62, 8.16, 24.74], [1.61, 7.27, 50.99], [1.63, 0.33, 50.98], [3.26, 1.35, 49.45], [3.26, 8.71, 48.55], [1.62, 1.35, 47.65], [1.62, 8.71, 46.75], [3.26, 9.73, 45.23], [3.26, 7.7, 45.21], [1.61, 1.25, 42.11], [1.63, 9.03, 42.09], [3.26, 0.23, 40.56], [3.26, 7.59, 39.65], [1.62, 0.23, 38.75], [1.62, 7.59, 37.84], [3.26, 8.61, 36.32], [3.26, 1.67, 36.3], [1.61, 0.13, 33.2], [1.63, 7.91, 33.18], [3.26, 8.93, 31.65], [3.26, 1.57, 30.74], [1.62, 8.93, 29.85], [1.62, 1.56, 28.93], [3.26, 7.49, 27.43], [3.26, 0.55, 27.39], [1.61, 2.36, 50.99], [1.63, 5.24, 50.98], [3.26, 6.26, 49.45], [3.26, 3.8, 48.55], [1.62, 6.26, 47.65], [1.62, 3.8, 46.75], [3.26, 4.82, 45.23], [3.26, 2.79, 45.21], [1.61, 6.15, 42.11], [1.63, 4.12, 42.09], [3.26, 5.14, 40.56], [3.26, 2.68, 39.65], [1.62, 5.14, 38.75], [1.62, 2.68, 37.84], [3.26, 3.7, 36.32], [3.26, 6.58, 36.3], [1.61, 5.04, 33.2], [1.63, 3.0, 33.18], [3.26, 4.02, 31.65], [3.26, 6.48, 30.76], [1.62, 4.02, 29.85], [1.62, 6.48, 28.96], [3.26, 2.58, 27.4], [3.26, 5.45, 27.44]], "largest_force_eV_per_A": 0.03}, "run_times": ["structure search with the learned potential PET-MAD and D3 (102 atoms): 109 s on 16 vCPUs (Intel Xeon).", "r²SCAN+rVV10 potentials and edges of a bulk crystal in our DFT code, 2 runs (3 to 8 atoms): 4 s each on 16 vCPUs (AMD EPYC).", "HSE06 band edges of a bulk crystal in our DFT code, 2 runs (3 to 8 atoms): 6 s each on 16 vCPUs (AMD EPYC).", "r²SCAN+rVV10 relaxation of a slab in our DFT code, 3 runs (48 to 102 atoms): 76 to 228 s each on 16 vCPUs (Intel Xeon).", "r²SCAN+rVV10 single point of a slab in our DFT code, 3 runs (48 to 102 atoms): 15 to 94 s each on 16 vCPUs (AMD EPYC, Intel Xeon)."]}